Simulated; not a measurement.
{"title": "Ordered monolayers of R–COOH (R = undecyl) on bare Cu(111)", "method": "Plane-wave PAW DFT in VASP 6.6.1, at 0 K with no vibrations. rev-vdW-DF2 relaxed the structures, and r²SCAN+rVV10, optB88-vdW and BEEF-vdW are single points on those. The three vdW-DFs use VASP's recommended PAW datasets at 500 eV, and r²SCAN+rVV10 harder ones at 600 eV. The single points have real-space projectors, a dipole correction and on a metal a finer mesh of k-points than the relaxations. Smearing is Gaussian, of 0.15 eV on a metal and otherwise 0.03, and energies are extrapolated to none. At each density, rigid molecules with extended chains were packed from random starts, the learned potential PET-MAD-S with D3 relaxed and varied the best of those, and DFT relaxed the lowest few. The free molecule is the lowest of up to four conformers, with its chain extended.", "known_errors": "This kind of calculation missed our marks against measured monolayers, each of which was compared at its measured density, or else at the one with the lowest energy per molecule. For 33 layers the change of work function was off by 0.5 to 0.6 eV (69 to 87%, by the functional), mostly too negative, which is about as poor as guessing one value. Only 8 of those were measured from a clean face, and there rev-vdW-DF2 was off by 0.4 eV (56%). The tilts of 22 were off by 23° (109%), mostly too large. The thicknesses of 13 were off by 18%, and the densities of 18 by 19%, both mostly too small. The energies are unchecked. A second, harder search of 55 random layers found a packing over 0.1 eV lower for 3 of them, by up to 0.3 eV (16%). It moved their changes of work function, which depend strongly on the packing, by about 0.14 eV (12%) on average, and by up to 1.6 eV. Finer k-points moved 16 layers' energies by at most 0.02 eV (0.3% on average). The layer is a perfect crystal with at most three molecules in its cell, on a flat face. So small a cell can space the heads unevenly, which overstates a layer's crowding. A real layer has disordered chains, domains and pinholes, and may rebuild the face, as thiolates do on Cu, Ag and Au by binding adatoms. The search started from the stated form of the head, with acidic protons free to move, so another form may be lower. No barrier to forming the layer, or to its falling apart, was calculated. The energies leave out the entropy that a gas loses on binding, and any solvent, so they don't by themselves say which density forms. ", "face": {"name": "bare Cu(111)", "made": "The slab was cut from the bulk crystal, with 4 atomic layers. The lowest 2 are held at the bulk's places. It keeps the lattice constants of r²SCAN+rVV10, and was relaxed again in each layer's own cell."}, "molecule": {"formula": "C₁₂H₂₄O₂", "smiles": "OC(=O)CCCCCCCCCCC", "R": "undecyl"}, "equation": "R–COOH → RCOO* + ½ H₂", "notation": "* marks what is on the face, and a negative energy is downhill from the clean face and the gas. A tilt is from the face's normal, and the thickness runs from the clean face's highest atom to each molecule's highest, both other than H, and is averaged over the cell's molecules. The change of work function is that of the vacuum level over the face, against that under the slab.", "layers": [{"molecules_per_nm²": 5.21, "area_per_molecule_Å²": 19.2, "molecules_in_the_cell": 2, "k_points": "5×10", "energy_of_the_equation_per_molecule_eV": {"rev-vdW-DF2": -1.46, "r²SCAN+rVV10": -1.7, "optB88-vdW": -1.96, "BEEF-vdW": -1.01}, "energy_per_area_in_rev-vdW-DF2_eV_per_nm²": -7.6, "change_of_work_function_eV": {"rev-vdW-DF2": -1.02, "r²SCAN+rVV10": -1.07, "optB88-vdW": -0.96, "BEEF-vdW": -0.83}, "work_function_of_the_clean_slab_eV": {"rev-vdW-DF2": 5.07, "r²SCAN+rVV10": 4.95, "optB88-vdW": 5.09, "BEEF-vdW": 4.99}, "tilt_of_each_tail_degrees": [26, 26], "thickness_Å": 15.3, "gauche_bonds_within_the_cell's_tails": 0, "each_molecule's_bonds_to_the_face_Å": ["O–Cu 1.97, O–Cu 2.04", "O–Cu 1.99, O–Cu 2.02"], "packings_relaxed_with_the_potential": 80, "DFT's_other_packings_above_it_eV_per_molecule": [0.02, 0.04]}, {"molecules_per_nm²": 4.55, "area_per_molecule_Å²": 22.0, "molecules_in_the_cell": 1, "k_points": "8×9", "energy_of_the_equation_per_molecule_eV": {"rev-vdW-DF2": -1.46, "r²SCAN+rVV10": -1.67, "optB88-vdW": -1.96, "BEEF-vdW": -1.11}, "energy_per_area_in_rev-vdW-DF2_eV_per_nm²": -6.7, "change_of_work_function_eV": {"rev-vdW-DF2": -1.07, "r²SCAN+rVV10": -1.12, "optB88-vdW": -1.01, "BEEF-vdW": -0.88}, "work_function_of_the_clean_slab_eV": {"rev-vdW-DF2": 5.06, "r²SCAN+rVV10": 4.94, "optB88-vdW": 5.06, "BEEF-vdW": 4.98}, "tilt_of_each_tail_degrees": [38], "thickness_Å": 14.2, "gauche_bonds_within_the_cell's_tails": 0, "each_molecule's_bonds_to_the_face_Å": ["O–Cu 1.98, O–Cu 2.01"], "packings_relaxed_with_the_potential": 74, "DFT's_other_packings_above_it_eV_per_molecule": [0.02, 0.03]}, {"molecules_per_nm²": 3.64, "area_per_molecule_Å²": 27.4, "molecules_in_the_cell": 1, "k_points": "7×10", "energy_of_the_equation_per_molecule_eV": {"rev-vdW-DF2": -1.43, "r²SCAN+rVV10": -1.64, "optB88-vdW": -1.88, "BEEF-vdW": -1.15}, "energy_per_area_in_rev-vdW-DF2_eV_per_nm²": -5.2, "change_of_work_function_eV": {"rev-vdW-DF2": -0.86, "r²SCAN+rVV10": -0.92, "optB88-vdW": -0.81, "BEEF-vdW": -0.71}, "work_function_of_the_clean_slab_eV": {"rev-vdW-DF2": 5.07, "r²SCAN+rVV10": 4.95, "optB88-vdW": 5.08, "BEEF-vdW": 4.99}, "tilt_of_each_tail_degrees": [48], "thickness_Å": 12.5, "gauche_bonds_within_the_cell's_tails": 0, "each_molecule's_bonds_to_the_face_Å": ["O–Cu 2.00, O–Cu 2.00"], "packings_relaxed_with_the_potential": 69, "DFT's_other_packings_above_it_eV_per_molecule": [0.01, 0.1]}], "between_the_densities": {"molecules_per_nm²_with_the_lowest_energy_per_molecule": {"rev-vdW-DF2": 4.55, "r²SCAN+rVV10": 5.21, "optB88-vdW": 4.55, "BEEF-vdW": 3.64}, "one_density_is_within_0.05_eV_of_the_lowest_in_every_method": true, "energy_of_each_added_molecule_eV": {"from 3.64 to 4.55 per nm²": {"rev-vdW-DF2": -1.6, "r²SCAN+rVV10": -1.8, "optB88-vdW": -2.3, "BEEF-vdW": -1.0}, "from 4.55 to 5.21 per nm²": {"rev-vdW-DF2": -1.4, "r²SCAN+rVV10": -1.9, "optB88-vdW": -1.9, "BEEF-vdW": -0.3}}, "note": "An added molecule's energy is a small difference between two layers, which magnifies their errors several times."}, "structure_of_one_layer": {"molecules_per_nm²": 4.55, "cell_Å": [[-2.518, 4.36, 0.0], [-3.776, -2.18, 0.0], [0.0, 0.0, 42.0]], "atoms_Å": ["Cu -2.52 1.45 1.00 held", "Cu -1.26 0.73 3.06 held", "Cu 0.02 -0.01 5.15", "Cu -4.99 1.44 7.27", "Cu -1.26 -0.73 1.00 held", "Cu -2.52 2.91 3.06 held", "Cu -1.23 2.20 5.12", "Cu -3.73 -0.71 7.14", "Cu -3.78 -0.73 1.00 held", "Cu -2.52 -1.45 3.06 held", "Cu -3.77 2.20 5.18", "Cu -2.48 1.46 7.15", "Cu -5.04 1.45 1.00 held", "Cu -3.78 0.73 3.06 held", "Cu -2.47 0.01 5.14", "Cu -1.24 -0.69 7.32", "O -3.55 3.89 9.31", "C -2.42 3.66 9.85", "O -1.34 3.37 9.23", "C -2.32 3.75 11.36", "C -2.54 5.19 11.86", "C -2.12 5.32 13.33", "C -2.35 6.71 13.93", "C -1.81 6.85 15.35", "C -2.08 8.22 15.97", "C -1.49 8.38 17.37", "C -1.80 9.74 18.01", "C -1.21 9.92 19.41", "C -1.55 11.27 20.03", "C -0.96 11.46 21.43", "H -1.31 3.40 11.65", "H -3.06 3.07 11.81", "H -3.60 5.46 11.73", "H -1.95 5.89 11.24", "H -2.66 4.57 13.94", "H -1.05 5.07 13.42", "H -1.88 7.47 13.28", "H -3.44 6.93 13.93", "H -0.72 6.66 15.34", "H -2.25 6.07 15.99", "H -1.66 9.01 15.31", "H -3.17 8.40 16.01", "H -1.88 7.58 18.03", "H -0.40 8.23 17.34", "H -2.90 9.88 18.05", "H -1.42 10.55 17.35", "H -0.11 9.80 19.36", "H -1.58 9.11 20.07", "H -2.64 11.39 20.07", "H -1.18 12.08 19.37", "H 0.14 11.36 21.42", "H -1.20 12.45 21.85", "H -1.35 10.70 22.13"]}, "run_times": ["rev-vdW-DF2 relaxation of a molecule in VASP, with the learned potential PET-MAD-S choosing the steps, 2 runs (38 atoms): 547 to 549 s each on 32 vCPUs (AMD EPYC).", "single points of a molecule in VASP, in rev-vdW-DF2, optB88-vdW, BEEF-vdW (38 atoms): 533 s on 32 vCPUs (AMD EPYC).", "single points of a molecule in VASP, in r²SCAN+rVV10 (38 atoms): 637 s on 32 vCPUs (AMD EPYC).", "rev-vdW-DF2 relaxation of a molecule in VASP, with the learned potential PET-MAD-S choosing the steps (2 atoms): 160 s on 8 vCPUs (AMD EPYC).", "single points of a molecule in VASP, in rev-vdW-DF2, optB88-vdW, BEEF-vdW (2 atoms): 206 s on 8 vCPUs (AMD EPYC).", "single points of a molecule in VASP, in r²SCAN+rVV10 (2 atoms): 183 s on 8 vCPUs (AMD EPYC).", "search over packings with the learned potential PET-MAD-S and D3 (102 atoms): 617 s on 32 vCPUs (AMD EPYC).", "rev-vdW-DF2 relaxation in VASP, with the learned potential PET-MAD-S choosing the steps, 9 runs (53 to 102 atoms): 665 to 3,302 s each on 32 vCPUs (AMD EPYC, Intel Xeon).", "rev-vdW-DF2 relaxation in VASP, with the learned potential PET-MAD-S choosing the steps, 7 runs (16 to 28 atoms): 526 to 1,316 s each on 16 vCPUs (AMD EPYC).", "single points in VASP, in rev-vdW-DF2, optB88-vdW, BEEF-vdW, 4 runs (53 to 102 atoms): 1,387 to 2,684 s each on 32 vCPUs (AMD EPYC).", "single points in VASP, in r²SCAN+rVV10, 6 runs (16 to 102 atoms): 890 to 3,847 s each on 32 vCPUs (AMD EPYC).", "single points in VASP, in rev-vdW-DF2, with spin, 3 runs (53 to 102 atoms): 541 to 864 s each on 32 vCPUs (AMD EPYC).", "single points in VASP, in rev-vdW-DF2, optB88-vdW, BEEF-vdW, 4 runs (16 to 28 atoms): 1,623 to 3,507 s each on 16 vCPUs (AMD EPYC, Intel Xeon).", "search over packings with the learned potential PET-MAD-S and D3, 2 runs (53 to 57 atoms): 232 to 248 s each on 16 vCPUs (AMD EPYC, Intel Xeon)."]}